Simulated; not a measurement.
{"property": "nucleation of a metal on a surface: a small cluster, flat against heaped", "metal": "Pt", "atoms": 3, "substrate": "Mo(110)", "series": ["Pt clusters on Mo(110), by the number of atoms", "Clusters of 3 atoms on Mo(110), by the metal", "Clusters of 3 Pt atoms, by the substrate"], "slab": "The slab was cut from the bulk crystal, and its lowest 48 atoms are held. Its cell has 96 atoms.", "method": "Plane-wave PAW DFT, with a dipole correction, a 3×3 k-mesh and 0.15 eV of Gaussian smearing, from which the energies are extrapolated to none. r²SCAN+rVV10 (cutoff 570 eV) chose the structures. RPBE (420 eV) and PBEsol (420 eV) relaxed those again wherever they give a value, with no wider search. Each of these has its own lattice constant. In the DFT code each final energy had a search for lower electronic states with collinear spins, which doesn't try every magnetic order. There is no spin–orbit, zero-point or thermal term, and no vibrations were calculated. The free atom is in each method's lowest state, which needn't be the real atom's.", "search": "The learned potentials PET-MAD-S v1.6.0 and PET-OMat-S v1.0.0 (with D3) relaxed 200 random, grown and altered starts, and any that split or came within 4.3 Å of its periodic image was dropped. r²SCAN+rVV10 at 450 eV on a 2×2 k-mesh shifted off Γ began to relax 9 of their low structures, and went on with 4, of which 1 had the full settings. A potential also chose some of the relaxations' steps, but every structure here ends on DFT's own forces (at most 0.06 eV/Å, or 0.08 in the other relaxed methods).", "definitions": "A cluster is heaped if an atom sits on top of others, or stands over 1.2 Å above one and clearly further from the slab, so an upright one counts. Any other is called flat, and can be tilted, puckered or even three-dimensional. Either may be a saddle. One under which a bond of the slab has parted counts apart, as reacted. Reactions, alloying and defects weren't searched for. But for their difference, the energies are of the lower of flat and heaped, and a positive binding is a gain.", "known_errors": "This method missed our own marks against measurements. In r²SCAN+rVV10, dimers' binding on metals had a median error of 47% (0.09 eV; always guessing the measured median gives 34%), too strong in 6 of 14, with the right sign in 10 of 11 changes over 0.1 eV. Lone atoms' binding, nearly all on metals, had a median error of 26% (0.53 eV; always guessing the measured median gives 15%), too strong in 21 of 26, with the right sign in 48 of 62 changes over 0.1 eV. Whether the flat cluster of six is the lower gave the observed wetting in 50 of 59 pairs, and wrongly said 'wets' in 9 and 'does not wet' in 0, while guessing that metals alone are wetted gets 50. No nitride, silica or passivated face was among these. A search of twice the effort from another seed, on 25 random pairs of this sort, ended over 0.1 eV lower for 8 of 129 structures and as much higher for 1 (by at most 1.2 eV, or 11% of that one's binding against free atoms). It found 6 forms that the first hadn't, and missed 3. With a denser mesh (and a metal one layer thicker) or a wider sheet, the binding per atom of 12 clusters of four against free atoms moved by at most 0.09 eV (2%). Heaped less flat moved by at most 0.11 eV (10% of its mean size), but for one case whose new search missed the lowest heap, by 2.0 eV.", "doubts": ["Some of these results are doubtful; see the notes after them."], "energies_eV": {"binding per atom, against lone adatoms": {"r²SCAN+rVV10": 0.11, "RPBE": 0.03, "PBEsol": 0.14}, "binding of the last atom, against a lone adatom": {"r²SCAN+rVV10": 0.25, "RPBE": 0.11, "PBEsol": 0.29}, "energy per atom over the bulk metal": {"r²SCAN+rVV10": -0.66, "RPBE": -0.89, "PBEsol": -0.62}, "binding per atom, against free atoms": {"r²SCAN+rVV10": 6.77, "RPBE": 5.72, "PBEsol": 7.03}}, "agreement_on_the_sign": {"binding per atom, against lone adatoms": "too close to tell, as a value is within 0.04 eV of zero"}, "forms_not_found": {"heaped": "Of the heaped structures that r²SCAN+rVV10 followed, 1 became flat."}, "structures_in_r²SCAN+rVV10": {"surface_cell_ang": [[10.89, -7.7], [7.26, 10.27]], "flat": {"shape": "a line", "raised_atoms": 0, "distances_between_neighbours_ang": [2.74, 2.74], "each_atom's_nearest_in_the_slab_ang": ["Mo 2.50, Mo 2.54, Mo 2.85, Mo 2.86", "Mo 2.57, Mo 2.57, Mo 2.86, Mo 2.88", "Mo 2.50, Mo 2.54, Mo 2.84, Mo 2.86"], "heights_over_the_clean_slab's_highest_atom_but_H_ang": [1.89, 1.96, 1.89], "largest_move_of_a_slab_atom_but_H_ang": 0.19, "bader_charge_e": -2.21, "atoms'_Hirshfeld_moments_muB": [0.0, 0.0, 0.0], "moment_of_the_cell_muB": 0.0, "work_function_eV": 4.68, "binding_within_the_cluster_lifted_off_and_frozen_eV": 4.82, "binding_of_that_frozen_cluster_to_the_slab_eV": 15.5, "distance_to_its_periodic_image_ang": 9.5, "atoms_from_its_middle_ang": ["Pt -2.74 -0.06 -0.02", "Pt 0.00 0.00 0.05", "Pt 2.74 0.06 -0.02"], "nearest_slab_atoms_ang": ["Mo -3.75 -1.38 -1.90", "Mo 3.76 1.37 -1.90", "Mo 1.69 -1.38 -1.83", "Mo -1.68 1.37 -1.83", "Mo 1.02 1.40 -1.85", "Mo -1.01 -1.41 -1.85", "Mo -4.51 1.25 -1.84", "Mo 4.52 -1.26 -1.84"]}}, "lone_adatom": {"binding_against_the_free_atom_eV": {"r²SCAN+rVV10": 6.67, "RPBE": 5.69, "PBEsol": 6.9}, "in_r²SCAN+rVV10": {"each_atom's_nearest_in_the_slab_ang": ["Mo 2.51, Mo 2.51, Mo 2.87, Mo 2.87"], "heights_over_the_clean_slab's_highest_atom_but_H_ang": [1.89], "largest_move_of_a_slab_atom_but_H_ang": 0.11, "bader_charge_e": -0.81, "atoms'_Hirshfeld_moments_muB": [0.0], "moment_of_the_cell_muB": 0.0, "work_function_eV": 4.67}}, "free_atom's_unpaired_electrons": {"r²SCAN+rVV10": 2.0, "RPBE": 2.0, "PBEsol": 2.0}, "bulk_metal_cohesive_energy_eV": {"r²SCAN+rVV10": 6.11, "RPBE": 4.83, "PBEsol": 6.41}, "clean_slab_in_r²SCAN+rVV10": {"work_function_eV": 4.75}, "other_runs": "Those of the lone adatom, the clean slab and the other references are in this pair's record of two atoms, and each smaller cluster's in its own.", "notes_on_the_results": {"doubts": ["The program questioned the state or energy of the free atom in PBEsol (fractionally_occupied_shell)."]}, "run_times": ["search for a cluster's structures on the learned potential PET-MAD-S v1.6.0 (99 atoms): 295 s on 8 vCPUs (Intel Xeon).", "search for a cluster's structures on the learned potential PET-OMat-S v1.0.0 (99 atoms): 412 s on 8 vCPUs (AMD EPYC).", "r²SCAN+rVV10 points of a first look at a cluster (first steps chosen on PET-MAD-S v1.6.0, corrected to them), in the DFT code, 3 runs (99 atoms): 144 to 410 s each on 8 vCPUs (AMD EPYC, AMD EPYC 9755).", "r²SCAN+rVV10 points of a first look at a cluster (first steps chosen on PET-OMat-S v1.0.0, corrected to them), in the DFT code, 6 runs (99 atoms): 154 to 385 s each on 8 vCPUs (AMD EPYC, AMD EPYC 9755).", "r²SCAN+rVV10 points that relax a cluster (first steps chosen on PET-OMat-S v1.0.0, corrected to them), in the DFT code, 3 runs (99 atoms): 575 to 699 s each on 8 vCPUs (AMD EPYC, AMD EPYC 9755).", "r²SCAN+rVV10 points that relax a cluster (first steps chosen on PET-MAD-S v1.6.0, corrected to them), in the DFT code (99 atoms): 190 s on 8 vCPUs (AMD EPYC 9755).", "r²SCAN+rVV10 points that relax a cluster, with the search for lower states (first steps chosen on PET-OMat-S v1.0.0, corrected to them), in the DFT code (99 atoms): 1,860 s on 32 vCPUs (AMD EPYC 9755).", "RPBE points that relax a cluster, with the search for lower states (first steps chosen on PET-OMat-S v1.0.0, corrected to them), in the DFT code (99 atoms): 404 s on 32 vCPUs (AMD EPYC 9755).", "PBEsol points that relax a cluster, with the search for lower states (first steps chosen on PET-OMat-S v1.0.0, corrected to them), in the DFT code (99 atoms): 592 s on 32 vCPUs (AMD EPYC 9755).", "r²SCAN+rVV10 single points of a cluster lifted off its slab, with the search for lower states, in the DFT code (3 atoms): 587 s on 8 vCPUs (AMD EPYC 9755)."]}